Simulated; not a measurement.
{"property": "local vibrational modes of a defect", "host": "α-quartz SiO₂", "formula": "SiO2", "defect": "B on a site of Si paired with an interstitial F", "symbol": "B_Si–F_i", "charge": "-1", "space_group_of_the_host": "P3_221", "series": ["Local modes of B on a site of Si paired with another defect, in α-quartz SiO₂", "Local modes of B_Si–F_i in α-quartz SiO₂, by charge", "Local modes of B_Si–F_i(-1) across hosts"], "method": "Every value is calculated by DFT, and not measured, in the plane-wave PAW program VASP 6.6.1, and is in the meta-GGA r²SCAN unless it's under another method's name. The cell has 72 sites, on the lattice of r²SCAN in our DFT code, with one mean-value k-point, a cutoff of 500 eV and the PAW files B_GW, F_GW_new, O_GW_new and Si. Its charge has a uniform background, and its forces no correction for that. Each run began with a rough one in PBEsol, from neutral atoms, whose mismatch in charge can set off a BRMIX warning there. The form and spin that it starts from were the lowest at this charge in HSE06, in a search of many sites, shapes and spins in our DFT code, on an earlier build, in which this charge is stable for some Fermi levels. That leaves out states whose carrier spreads into the host's bands. Such a search misses a lower form in about 4% of cases. r²SCAN relaxed that start, and moved each light atom (B#1 and F#2) by ±0.02 Å along three axes. The other force constants began as the perfect supercell's in r²SCAN, with guessed springs for new bonds. Those that a local mode needs were then calculated, by further moves along it, until at least 95% of it lay along calculated moves. That analysis is by our own code. To compare methods, the screened hybrid HSE06 and the GGAs PBEsol and RPBE were each set to relax the defect in that cell, and to move it there along the highest of those modes, up to three (only the highest of a degenerate set), allowing for a small change in their shape. All keep that one lattice. Each method's own would change its values. There is no dispersion term, spin–orbit coupling, temperature or zero-point expansion of the lattice.", "lab_check": "For modes of heavier atoms, r²SCAN passed a check against 45 measured lines in semiconductors, with none in an oxide. It found no mode for one. Its harmonic values of the rest were 2.0% off on average and 9% at worst, and its changes between defects in one host were 8% off, with the right sign in 269 of the 270 that were over 3%. HSE06 was about 2% off, and PBEsol and RPBE 3 to 4% too low. Over both H and heavier atoms, 45 isotope shifts were 4.6% off. Most of the measured lines were read in abstracts, reviews and tables, and no mode in a gap of the host's bands was among them.", "known_error": "In 95 defects in oxides, nitrides and other crystals with wide gaps, a cell of about twice this size changed local modes by 0.5% on average and 2.6% at most, but for one that relaxed otherwise. A 2×2×2 k-mesh changed those of about 120 defects by 0.2% on average and 3% at most. Harder PAW files at 950 eV changed 115 defects' modes by 0.5% on average and 7% at most. Moving every atom changed three defects' by at most 0.2%. A mode near a band's edge can count as local in one cell and not in another, and one can be missed if it's weakly localised, above all in a gap, or if it lies mostly on a displaced neighbour. Under 1,000 cm⁻¹ HSE06's values, which come from its forces, are now and then rough. ", "definitions": "A local mode here lies outside the perfect crystal's phonon bands (over 1% above their top, or in a gap and 2.5% clear of them), and has at least 30% of its kinetic energy on the light atoms and their neighbours. The defect's other atoms may have modes of their own, which are given apart, and only where they were calculated and lie over 2% above the bands. The point group is that of the atoms within about 3 Å of the defect, to 0.05 Å. Modes that it makes degenerate are given as one, at their mean, since the cell's shape and its k-points can split them, and can lower the point group too. Wavenumbers are harmonic unless they're called anharmonic, and are for each element's commonest isotope. Whether a mode shows in infrared absorption or Raman scattering isn't calculated. A light atom's force constants and own wavenumbers are with every other atom held, along its three principal axes, and aren't lines of a spectrum. Its quartiles are those of the wavenumbers among which its kinetic energy along that axis is shared once all atoms move. Inside the host's bands these are rough, since they rest mostly on the perfect crystal's force constants, and are no sharp lines. A small v is a vacancy.", "structure_in_r²SCAN": {"shape": "One O lies between the sites, with 2 Si at 1.66 to 1.85 Å and 1 O at 2.02 Å. One B lies 0.63 Å from a 4-fold site of Si, with 3 O at 1.36 to 1.37 Å. One F lies 0.94 Å from a 2-fold site of O, with 1 Si at 1.64 Å.", "point_group": "C1", "atoms_Å": {"B#1": "0.000 0.000 0.000", "F#2": "2.064 -0.959 1.132", "O#3": "-0.544 0.799 0.960", "O#4": "0.981 0.430 -0.849", "O#5": "-0.546 -1.240 -0.182", "Si#6": "1.804 -2.155 2.220", "O#7": "0.530 -1.327 2.886", "Si#8": "1.675 1.782 -1.380", "Si#9": "-0.613 -2.417 -1.286", "Si#10": "-0.631 1.902 2.124", "O#11": "0.985 -3.175 3.553"}, "largest_force_left_eV/Å": 0.006}, "electrons_in_r²SCAN": {"net_spin_μB": 1, "moments_in_the_atoms'_spheres_μB": {"O#7": 0.46, "O#11": 0.46}, "least_gap_within_one_spin_at_the_k_point_eV": 2.32, "energies_of_other_net_spins_above_it_unrelaxed_eV": {"3 μB": 6.8}}, "top_of_the_host's_phonon_bands_in_r²SCAN": "1226 cm⁻¹, from the force constants of a perfect cell of 144 sites. Those lack the long-range field of the longest longitudinal optical waves, which may lie higher, or in a gap. Without that field a gap among the optical bands can also close, and a mode in it then isn't listed.", "local_modes": [{"r²SCAN_wavenumber_cm⁻¹": 1368, "degeneracy": 1, "lies": "12% above the host's phonon bands", "motion": "It mainly stretches O#3–B#1.", "shares_of_its_kinetic_energy": {"B#1": 0.52, "O#3": 0.29, "O#4": 0.08}, "moves_for_a_longest_of_1": {"B#1": "0.51 -0.37 -0.77", "O#3": "-0.19 0.38 0.45", "O#4": "-0.22 -0.13 0.20", "O#5": "0.01 0.06 0.03"}, "changes_of_bonds_with_those_moves": {"B#1–O#3": 1.59, "B#1–O#4": -1.05, "B#1–O#5": -0.3}, "direction_of_B#1's_move": "39° from the c axis", "isotopes_in_r²SCAN": [{"change": "¹⁰B in place of ¹¹B at B#1", "wavenumber_cm⁻¹": 1404, "shift_cm⁻¹": 36.3}, {"change": "¹⁸O in place of ¹⁶O at O#3", "wavenumber_cm⁻¹": 1344, "shift_cm⁻¹": -24.4}], "by_method_cm⁻¹": {"r²SCAN": 1368, "HSE06": 1395, "PBEsol": 1358, "RPBE": 1333}, "methods'_range_as_%_of_their_mean": 4.5}, {"r²SCAN_wavenumber_cm⁻¹": 1349, "degeneracy": 1, "lies": "10% above the host's phonon bands", "shares_of_its_kinetic_energy": {"B#1": 0.55, "O#5": 0.2, "O#4": 0.12}, "moves_for_a_longest_of_1": {"B#1": "0.52 0.85 -0.07", "O#3": "0.02 -0.09 -0.09", "O#4": "-0.26 -0.20 0.20", "O#5": "-0.17 -0.45 -0.13"}, "changes_of_bonds_with_those_moves": {"B#1–O#3": -0.37, "B#1–O#4": -1.06, "B#1–O#5": 1.47}, "direction_of_B#1's_move": "86° from the c axis", "isotopes_in_r²SCAN": [{"change": "¹⁰B in place of ¹¹B at B#1", "wavenumber_cm⁻¹": 1387, "shift_cm⁻¹": 37.7}], "by_method_cm⁻¹": {"r²SCAN": 1349, "HSE06": 1376, "PBEsol": 1332, "RPBE": 1305}, "methods'_range_as_%_of_their_mean": 5.3}, {"r²SCAN_wavenumber_cm⁻¹": 945, "degeneracy": 1, "lies": "in the gap between the host's phonon bands, from 861 to 1062 cm⁻¹", "shares_of_its_kinetic_energy": {"O#4": 0.26, "Si#8": 0.23, "B#1": 0.18, "O#5": 0.08, "O#3": 0.07, "Si#10": 0.07, "Si#9": 0.03}, "moves_for_a_longest_of_1": {"B#1": "-0.72 -0.17 0.68", "F#2": "0.02 0.06 -0.07", "O#3": "0.09 0.42 0.30", "O#4": "-0.33 -0.89 0.25", "O#5": "0.21 -0.20 -0.46", "Si#6": "-0.03 -0.04 0.04", "Si#8": "0.31 0.58 -0.27", "Si#9": "-0.01 0.18 0.19", "Si#10": "0.02 -0.26 -0.30", "O#11": "-0.05 0.02 0.02"}, "changes_of_bonds_with_those_moves": {"B#1–O#3": -0.24, "B#1–O#4": 0.31, "B#1–O#5": -0.18, "F#2–Si#6": 0.16}, "isotopes_in_r²SCAN": [{"change": "¹⁰B in place of ¹¹B at B#1", "wavenumber_cm⁻¹": 953, "shift_cm⁻¹": 7.7}], "by_method_cm⁻¹": {"r²SCAN": 945, "HSE06": 954, "PBEsol": 924, "RPBE": 915}, "methods'_range_as_%_of_their_mean": 4.2}, {"r²SCAN_wavenumber_cm⁻¹": 912, "degeneracy": 1, "lies": "in the gap between the host's phonon bands, from 861 to 1062 cm⁻¹, but so near them that the longest longitudinal optical waves, which the cell lacks, may reach it", "shares_of_its_kinetic_energy": {"Si#9": 0.26, "O#5": 0.2, "B#1": 0.18, "Si#10": 0.15, "O#3": 0.12}, "moves_for_a_longest_of_1": {"B#1": "0.05 0.89 0.45", "O#3": "-0.10 0.38 0.55", "O#4": "0.08 -0.12 -0.16", "O#5": "0.06 0.62 0.62", "Si#8": "-0.06 -0.01 0.06", "Si#9": "-0.04 -0.57 -0.48", "Si#10": "0.05 -0.37 -0.45"}, "changes_of_bonds_with_those_moves": {"B#1–O#3": -0.17, "B#1–O#5": 0.22}, "isotopes_in_r²SCAN": [{"change": "¹⁰B in place of ¹¹B at B#1", "wavenumber_cm⁻¹": 919, "shift_cm⁻¹": 7.4}]}], "light_atoms_in_r²SCAN": [{"atom": "B#1", "neighbours_Å": {"O#3": 1.363, "O#4": 1.366, "O#5": 1.367}, "principal_axes": [{"axis": "0.09 -0.80 -0.59", "force_constant_eV/Å²": 52.2, "own_wavenumber_cm⁻¹": 1136, "quartiles_cm⁻¹": [910, 1350, 1370]}, {"axis": "0.72 0.46 -0.52", "force_constant_eV/Å²": 51.2, "own_wavenumber_cm⁻¹": 1124, "quartiles_cm⁻¹": [940, 1350, 1350]}, {"axis": "0.69 -0.37 0.62", "force_constant_eV/Å²": 12.5, "own_wavenumber_cm⁻¹": 556, "quartiles_cm⁻¹": [520, 600, 630]}]}, {"atom": "F#2", "neighbours_Å": {"Si#6": 1.638}, "principal_axes": [{"axis": "-0.19 -0.70 0.68", "force_constant_eV/Å²": 28.0, "own_wavenumber_cm⁻¹": 633, "quartiles_cm⁻¹": [360, 740, 770]}, {"axis": "-0.90 0.40 0.17", "force_constant_eV/Å²": 5.92, "own_wavenumber_cm⁻¹": 291, "quartiles_cm⁻¹": [180, 250, 320]}, {"axis": "0.39 0.58 0.71", "force_constant_eV/Å²": 4.38, "own_wavenumber_cm⁻¹": 251, "quartiles_cm⁻¹": [100, 190, 300]}]}], "bonds_by_method_Å": {"mean from B#1 to O#3, O#4 and O#5": {"r²SCAN": 1.365, "HSE06": 1.361, "PBEsol": 1.37, "RPBE": 1.377}, "F#2–Si#6": {"r²SCAN": 1.638, "HSE06": 1.632, "PBEsol": 1.647, "RPBE": 1.654}}, "host_crystal": {"primitive_cell_Å": ["4.9192 0.0000 0.0000", "-2.4596 4.2602 0.0000", "0.0000 0.0000 5.4160"], "supercell_matrices": {"72 sites": [[-1, -2, -1], [1, 2, -1], [2, 0, -1]]}}, "run_times": ["r²SCAN relaxation, force constants and local modes, in VASP, in the small cell (73 atoms): 5,972 s on 16 vCPUs (AMD EPYC).", "HSE06 relaxation and displacements, in VASP, in the small cell (73 atoms): 6,114 s on 32 vCPUs (Intel Xeon).", "PBEsol relaxation and displacements, in VASP, in the small cell (73 atoms): 1,558 s on 16 vCPUs (AMD EPYC).", "RPBE relaxation and displacements, in VASP, in the small cell (73 atoms): 1,132 s on 16 vCPUs (AMD EPYC).", "r²SCAN single point at another spin, in VASP, in the small cell (73 atoms): 133 s on 16 vCPUs (Intel Xeon)."]}